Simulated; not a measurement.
{"formula": "BiNb3(PO4)6", "space_group": "R3", "property": "infrared spectrum", "method": {"name": "r²SCAN, from the harmonic vibrations at Γ and the Born charges", "program": "dft", "known_error": "In our tests of r²SCAN on 200 measured infrared and Raman lines of 41 crystals, half of the frequencies were within 1.6% and nine in ten within 7%, soft ones worst, but no intensity was compared with a measurement."}, "notes": ["By symmetry, the optical modes are 33A + 33E, seen in both Raman and infrared spectra.", "Only a few kinds of bond are examined in naming a mode's motion, so it may also stretch others.", "The lines are at their harmonic, transverse frequencies. Stability away from Γ wasn't calculated. Intensities are areas, averaged over directions and for a mole of the formula as it's written. A relative one has the largest as 100. Brackets give the direction of the field that is absorbed. Only the main shares of the kinetic energy are given.", "r²SCAN can greatly overstate the polar distortion of a salt of Pb or Bi, and the frequencies and the static permittivity may then be well off.", "The values leave out spin–orbit coupling."], "values": {"infrared_active_lines": 66, "strongest_line_cm-1": 916, "its_intensity_km_per_mol": 11175, "total_intensity_km_per_mol": 54567, "highest_polar_longitudinal_frequency_cm-1": 1252, "lines": [{"frequency_cm-1": 71, "symmetry": "E (⊥ c)", "relative_intensity": 0, "raman_active": true, "kinetic_energy": "O 69%, Bi 18%", "motion": "turns PO₄ groups"}, {"frequency_cm-1": 82, "symmetry": "A (∥ c)", "relative_intensity": 0, "raman_active": true, "kinetic_energy": "Bi 57%, O 24%"}, {"frequency_cm-1": 88, "symmetry": "A (∥ c)", "relative_intensity": 0, "raman_active": true, "kinetic_energy": "O 84%", "motion": "turns PO₄ groups"}, {"frequency_cm-1": 89, "symmetry": "E (⊥ c)", "relative_intensity": 0, "raman_active": true, "kinetic_energy": "O 58%, Bi 25%"}, {"frequency_cm-1": 106, "symmetry": "E (⊥ c)", "relative_intensity": 0, "raman_active": true, "kinetic_energy": "O 69%"}, {"frequency_cm-1": 125, "symmetry": "A (∥ c)", "relative_intensity": 0, "raman_active": true, "kinetic_energy": "O 44%, Nb 35%, P 20%"}, {"frequency_cm-1": 127, "symmetry": "E (⊥ c)", "relative_intensity": 0, "raman_active": true, "kinetic_energy": "O 70%"}, {"frequency_cm-1": 139, "symmetry": "E (⊥ c)", "relative_intensity": 0, "raman_active": true, "kinetic_energy": "O 65%, Nb 20%"}, {"frequency_cm-1": 141, "symmetry": "A (∥ c)", "relative_intensity": 0, "raman_active": true, "kinetic_energy": "O 83%", "motion": "turns PO₄ groups"}, {"frequency_cm-1": 155, "symmetry": "E (⊥ c)", "relative_intensity": 0, "raman_active": true, "kinetic_energy": "O 62%, Nb 16%"}, {"frequency_cm-1": 157, "symmetry": "A (∥ c)", "relative_intensity": 0, "raman_active": true, "kinetic_energy": "O 82%", "motion": "turns PO₄ groups"}, {"frequency_cm-1": 177, "symmetry": "A (∥ c)", "relative_intensity": 3, "raman_active": true, "kinetic_energy": "O 49%, Nb 29%, P 18%"}, {"frequency_cm-1": 183, "symmetry": "A (∥ c)", "relative_intensity": 0, "raman_active": true, "kinetic_energy": "O 83%"}, {"frequency_cm-1": 187, "symmetry": "E (⊥ c)", "relative_intensity": 1, "raman_active": true, "kinetic_energy": "O 67%, Nb 22%"}, {"frequency_cm-1": 204, "symmetry": "A (∥ c)", "relative_intensity": 0, "raman_active": true, "kinetic_energy": "O 90%", "motion": "turns PO₄ groups"}, {"frequency_cm-1": 209, "symmetry": "E (⊥ c)", "relative_intensity": 5, "raman_active": true, "kinetic_energy": "O 73%"}, {"frequency_cm-1": 222, "symmetry": "E (⊥ c)", "relative_intensity": 4, "raman_active": true, "kinetic_energy": "O 67%, Nb 22%"}, {"frequency_cm-1": 226, "symmetry": "A (∥ c)", "relative_intensity": 2, "raman_active": true, "kinetic_energy": "O 83%", "motion": "turns PO₄ groups"}, {"frequency_cm-1": 244, "symmetry": "A (∥ c)", "relative_intensity": 0, "raman_active": true, "kinetic_energy": "Nb 50%, O 47%"}, {"frequency_cm-1": 255, "symmetry": "E (⊥ c)", "relative_intensity": 25, "raman_active": true, "kinetic_energy": "O 61%, Nb 29%"}, {"frequency_cm-1": 268, "symmetry": "E (⊥ c)", "relative_intensity": 3, "raman_active": true, "kinetic_energy": "O 70%, P 16%", "motion": "shifts PO₄ groups"}, {"frequency_cm-1": 276, "symmetry": "A (∥ c)", "relative_intensity": 0, "raman_active": true, "kinetic_energy": "O 80%"}, {"frequency_cm-1": 280, "symmetry": "A (∥ c)", "relative_intensity": 22, "raman_active": true, "kinetic_energy": "O 61%, Nb 36%"}, {"frequency_cm-1": 292, "symmetry": "E (⊥ c)", "relative_intensity": 0, "raman_active": true, "kinetic_energy": "O 89%", "motion": "turns PO₄ groups"}, {"frequency_cm-1": 307, "symmetry": "E (⊥ c)", "relative_intensity": 5, "raman_active": true, "kinetic_energy": "O 83%"}, {"frequency_cm-1": 318, "symmetry": "A (∥ c)", "relative_intensity": 1, "raman_active": true, "kinetic_energy": "O 75%, Nb 18%"}, {"frequency_cm-1": 326, "symmetry": "E (⊥ c)", "relative_intensity": 40, "raman_active": true, "kinetic_energy": "O 74%, Nb 22%"}, {"frequency_cm-1": 335, "symmetry": "A (∥ c)", "relative_intensity": 13, "raman_active": true, "kinetic_energy": "O 80%"}, {"frequency_cm-1": 343, "symmetry": "E (⊥ c)", "relative_intensity": 1, "raman_active": true, "kinetic_energy": "O 73%, Nb 22%"}, {"frequency_cm-1": 360, "symmetry": "A (∥ c)", "relative_intensity": 0, "raman_active": true, "kinetic_energy": "O 86%"}, {"frequency_cm-1": 380, "symmetry": "E (⊥ c)", "relative_intensity": 4, "raman_active": true, "kinetic_energy": "O 94%", "motion": "bends PO₄ groups"}, {"frequency_cm-1": 397, "symmetry": "E (⊥ c)", "relative_intensity": 0, "raman_active": true, "kinetic_energy": "O 95%", "motion": "bends PO₄ groups"}, {"frequency_cm-1": 414, "symmetry": "E (⊥ c)", "relative_intensity": 2, "raman_active": true, "kinetic_energy": "O 93%", "motion": "bends PO₄ groups"}, {"frequency_cm-1": 418, "symmetry": "A (∥ c)", "relative_intensity": 0, "raman_active": true, "kinetic_energy": "O 97%", "motion": "bends PO₄ groups"}, {"frequency_cm-1": 424, "symmetry": "A (∥ c)", "relative_intensity": 0, "raman_active": true, "kinetic_energy": "O 97%", "motion": "bends PO₄ groups"}, {"frequency_cm-1": 428, "symmetry": "E (⊥ c)", "relative_intensity": 0, "raman_active": true, "kinetic_energy": "O 95%", "motion": "bends PO₄ groups"}, {"frequency_cm-1": 437, "symmetry": "A (∥ c)", "relative_intensity": 0, "raman_active": true, "kinetic_energy": "O 87%", "motion": "bends PO₄ groups"}, {"frequency_cm-1": 457, "symmetry": "A (∥ c)", "relative_intensity": 2, "raman_active": true, "kinetic_energy": "O 86%", "motion": "bends PO₄ groups"}, {"frequency_cm-1": 539, "symmetry": "E (⊥ c)", "relative_intensity": 3, "raman_active": true, "kinetic_energy": "O 61%, P 37%", "motion": "bends PO₄ groups"}, {"frequency_cm-1": 548, "symmetry": "A (∥ c)", "relative_intensity": 0, "raman_active": true, "kinetic_energy": "O 59%, P 37%", "motion": "bends PO₄ groups"}, {"frequency_cm-1": 556, "symmetry": "A (∥ c)", "relative_intensity": 0, "raman_active": true, "kinetic_energy": "O 67%, P 31%", "motion": "bends PO₄ groups"}, {"frequency_cm-1": 558, "symmetry": "E (⊥ c)", "relative_intensity": 2, "raman_active": true, "kinetic_energy": "O 57%, P 42%", "motion": "bends PO₄ groups"}, {"frequency_cm-1": 574, "symmetry": "E (⊥ c)", "relative_intensity": 3, "raman_active": true, "kinetic_energy": "O 65%, P 32%", "motion": "bends PO₄ groups"}, {"frequency_cm-1": 585, "symmetry": "A (∥ c)", "relative_intensity": 0, "raman_active": true, "kinetic_energy": "O 60%, P 39%", "motion": "bends PO₄ groups"}, {"frequency_cm-1": 592, "symmetry": "E (⊥ c)", "relative_intensity": 0, "raman_active": true, "kinetic_energy": "O 57%, P 34%", "motion": "bends PO₄ groups"}, {"frequency_cm-1": 601, "symmetry": "A (∥ c)", "relative_intensity": 0, "raman_active": true, "kinetic_energy": "O 57%, P 34%", "motion": "bends PO₄ groups"}, {"frequency_cm-1": 621, "symmetry": "E (⊥ c)", "relative_intensity": 0, "raman_active": true, "kinetic_energy": "O 60%, P 36%", "motion": "bends PO₄ groups"}, {"frequency_cm-1": 621, "symmetry": "A (∥ c)", "relative_intensity": 6, "raman_active": true, "kinetic_energy": "O 58%, P 41%", "motion": "bends PO₄ groups"}, {"frequency_cm-1": 647, "symmetry": "E (⊥ c)", "relative_intensity": 0, "raman_active": true, "kinetic_energy": "O 60%, P 31%", "motion": "bends PO₄ groups"}, {"frequency_cm-1": 657, "symmetry": "A (∥ c)", "relative_intensity": 0, "raman_active": true, "kinetic_energy": "O 62%, P 29%", "motion": "bends PO₄ groups"}, {"frequency_cm-1": 886, "symmetry": "E (⊥ c)", "relative_intensity": 72, "raman_active": true, "kinetic_energy": "O 65%, P 35%", "motion": "stretches P–O antisymmetrically"}, {"frequency_cm-1": 907, "symmetry": "A (∥ c)", "relative_intensity": 68, "raman_active": true, "kinetic_energy": "O 63%, P 36%", "motion": "stretches P–O antisymmetrically"}, {"frequency_cm-1": 916, "symmetry": "E (⊥ c)", "relative_intensity": 100, "raman_active": true, "kinetic_energy": "O 64%, P 35%", "motion": "stretches P–O antisymmetrically"}, {"frequency_cm-1": 931, "symmetry": "A (∥ c)", "relative_intensity": 0, "raman_active": true, "kinetic_energy": "O 62%, P 37%", "motion": "stretches P–O antisymmetrically"}, {"frequency_cm-1": 931, "symmetry": "E (⊥ c)", "relative_intensity": 4, "raman_active": true, "kinetic_energy": "O 68%, P 31%", "motion": "stretches P–O antisymmetrically"}, {"frequency_cm-1": 958, "symmetry": "E (⊥ c)", "relative_intensity": 2, "raman_active": true, "kinetic_energy": "O 70%, P 30%", "motion": "stretches P–O antisymmetrically"}, {"frequency_cm-1": 1020, "symmetry": "E (⊥ c)", "relative_intensity": 4, "raman_active": true, "kinetic_energy": "O 92%", "motion": "stretches P–O"}, {"frequency_cm-1": 1029, "symmetry": "A (∥ c)", "relative_intensity": 9, "raman_active": true, "kinetic_energy": "O 92%", "motion": "stretches P–O"}, {"frequency_cm-1": 1065, "symmetry": "E (⊥ c)", "relative_intensity": 7, "raman_active": true, "kinetic_energy": "O 93%", "motion": "stretches P–O"}, {"frequency_cm-1": 1086, "symmetry": "A (∥ c)", "relative_intensity": 0, "raman_active": true, "kinetic_energy": "O 98%", "motion": "stretches P–O symmetrically"}, {"frequency_cm-1": 1129, "symmetry": "E (⊥ c)", "relative_intensity": 33, "raman_active": true, "kinetic_energy": "O 62%, P 38%", "motion": "stretches P–O antisymmetrically"}, {"frequency_cm-1": 1130, "symmetry": "A (∥ c)", "relative_intensity": 15, "raman_active": true, "kinetic_energy": "O 62%, P 37%", "motion": "stretches P–O antisymmetrically"}, {"frequency_cm-1": 1154, "symmetry": "E (⊥ c)", "relative_intensity": 10, "raman_active": true, "kinetic_energy": "O 63%, P 36%", "motion": "stretches P–O antisymmetrically"}, {"frequency_cm-1": 1181, "symmetry": "A (∥ c)", "relative_intensity": 0, "raman_active": true, "kinetic_energy": "O 70%, P 30%", "motion": "stretches P–O antisymmetrically"}, {"frequency_cm-1": 1197, "symmetry": "A (∥ c)", "relative_intensity": 7, "raman_active": true, "kinetic_energy": "O 73%, P 27%", "motion": "stretches P–O antisymmetrically"}, {"frequency_cm-1": 1249, "symmetry": "A (∥ c)", "relative_intensity": 0, "raman_active": true, "kinetic_energy": "O 63%, P 37%", "motion": "stretches P–O antisymmetrically"}]}, "structure": {"cell": {"a": 8.758, "c": 22.459}, "sites": [["Bi", "3a", 0, 0, -0.0001], ["Nb", "3a", 0, 0, 0.2231], ["Nb", "3a", 0, 0, 0.5047], ["Nb", "3a", 0, 0, 0.7228], ["P", "9b", 0.0457, 0.3791, 0.7817], ["P", "9b", 0.0783, 0.6922, 0.2803], ["O", "9b", 0.0231, 0.2037, 0.4608], ["O", "9b", 0.021, 0.8328, 0.2747], ["O", "9b", 0.0599, 0.2111, 0.7702], ["O", "9b", 0.0666, 0.2326, 0.0628], ["O", "9b", 0.1579, 0.7494, 0.6148], ["O", "9b", 0.1577, 0.4712, 0.8376], ["O", "9b", 0.1907, 0.7202, 0.2248], ["O", "9b", 0.1959, 0.7358, 0.3363]], "relaxed_in": "r²SCAN", "starting_structure": "a guess, made by putting other elements into another crystal's structure, and relaxing or resizing it with learned potentials"}, "ground_state": {"method": "r²SCAN", "program": "dft", "energy_above_hull_meV_per_atom": 0, "magnetic_order": "none"}, "notes_on_the_results": {"notes": ["The Born charges, as means over directions and each element's atoms, are 4.88 for Bi, 7.00 for Nb, 4.79 for P and −2.28 for O. A line's dipole needn't follow from the mean Born charges, since their principal values run from 3.43 to 6.04 for P and from −5.40 to −0.91 for O.", "The remaining notes are on the crystal's structure and ground state.", "Without spin–orbit coupling, a wide gap in r²SCAN of an oxide of Bi is typically within about 10% of the measured edge of absorption."]}, "run_times": {"this_property": ["r²SCAN DFPT Γ-point phonons, permittivity and Born charges with their ground state (34 atoms, 3×3×3 k-mesh, further k-points of its own for the field's response): 78 s on 16 vCPUs (AMD EPYC)."]}}